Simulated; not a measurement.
{"formula": "AgIn3Se5", "space_group": "P1", "property": "Bader charges", "method": {"name": "r²SCAN+rVV10, with Bader's analysis of the density", "program": "our DFT code", "known_error": "In our tests on over 100 crystals, our DFT code's and VASP's mean charges of an element differed by 0.01 e in the median, and by about 0.3 e at most, in perchlorates, where our DFT code's match a calculation with all the electrons."}, "notes": ["Sites are numbered by element in the order of the structure's list, and are given only where an element's atoms differ by 0.05 e or more.", "A Bader charge is not an oxidation state: in a salt it's usually smaller, and in an alloy it also counts how the atoms share the space.", "Our own script averages the atoms' charges, and gives any maximum of the density on a bond between two like atoms of a non-metal or metalloid to those atoms.", "The remaining notes are on the crystal's structure and ground state.", "r²SCAN+rVV10 puts Cu's and Ag's filled d levels too high, so such a compound's gap is typically 0.6 to 1.1 eV too narrow, and can close."], "structure": {"cell": {"a": 5.833, "b": 7.163, "c": 7.208, "alpha": 80.8, "beta": 66.04, "gamma": 66.03}, "sites": [["Ag", "1a", 0, 0, 0], ["In", "1a", 0.3984, 0.7922, 0.3633], ["In", "1a", 0.5587, 0.1981, 0.5701], ["In", "1a", 0.7773, 0.5779, 0.789], ["Se", "1a", 0.1489, 0.3124, 0.9047], ["Se", "1a", 0.324, 0.6545, 0.0926], ["Se", "1a", 0.4916, 0.1216, 0.2652], ["Se", "1a", 0.7741, 0.4806, 0.4541], ["Se", "1a", 0.9285, 0.8963, 0.6819]], "relaxed_in": "r²SCAN+rVV10", "starting_structure": "a guess, made by putting other elements into another crystal's structure, and relaxing or resizing it with learned potentials"}, "values": {"mean_charges_e": {"Ag": 0.29, "In": 1.12, "Se": -0.73}, "charges_of_unlike_sites_e": {"Se1": -0.7, "Se2": -0.69, "Se3": -0.69, "Se4": -0.75, "Se5": -0.8}, "mean_basin_volumes_Å3": {"Ag": 23.7, "In": 21.0, "Se": 32.9}}, "ground_state": {"method": "r²SCAN+rVV10", "program": "our DFT code", "energy_above_hull_meV_per_atom": 1, "magnetic_order": "none"}, "run_times": {"this_property": ["Our DFT code, r²SCAN+rVV10 single point with Bader charges (9 atoms, 210 k-points): 26 s on 16 vCPUs (AMD EPYC)."]}}